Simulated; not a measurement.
{"reaction": "InH2F + SiH4 → InH3 + SiH3F", "what": "Exchange of ligands in the gas: F on In changes places with H on the Si of SiH4.", "about": "One reaction of two uncharged molecules in the gas. The first is a precursor for atomic layer or chemical vapour deposition, a fragment of one or the product of its earlier exchanges, and the other a co-reactant, etchant, by-product or radical that it may meet. Such reactions run where doses overlap, and are only analogues of those on a surface. The reaction was listed by rule, so the same pair may react faster in another way, and its molecules may never have been made. Each is taken as a monomer, though some, such as BH3 and many of Al's, dimerise. Formulas show which atoms are joined, and no multiple bonds.", "method": {"program": "PySCF 2.15.1, in Gaussian basis sets with density fitting. Elements beyond Kr have scalar-relativistic core potentials, and lighter ones no relativity.", "search": "The learned potential OrbMol-v2 searched each molecule's shapes, conformers and spins. It sought the path from random guesses with the bonds half made, and by drawing the free molecules together, and followed each saddle down on both sides. Isomers of one complex are taken to interconvert freely.", "structures": "The lowest few forms of each molecule and the lowest path's saddles were relaxed in ωB97X-D3(BJ), in def2-TZVP with def2-SVP on C and H. So were that path's intermediates, and the reactants' complex and the deepest one where the potential binds them by over 34 kJ/mol, in one whole spin. That functional also gave the harmonic vibrations (by finite differences), the dipoles, the Mayer bond orders and the Hirshfeld charges, whose free atoms are spherical, spin-restricted Hartree–Fock ones.", "energies": "Single points on those structures in def2-TZVPD, with no counterpoise correction. ωB97M-V is the main method, and each molecule has the spin that is lowest in it. Open shells are unrestricted, and so is a singlet saddle, pair's complex or molecule with a partly filled d shell, where ωB97X-D3(BJ) finds that lower. Those states were tested for stability only in that functional, from which the others start. The d⁰ molecules of Cr, Ru and Os were tested too, unless a doubt says otherwise, but are taken as open shells only where all four functionals prefer that by 8 kJ/mol or more, since exact exchange favours it. Other singlet molecules are restricted and untested. r²SCAN has no exact exchange, and usually puts barriers too low. Spin–orbit coupling is left out, but for the levels of free O, OH and halogen atoms, which are from separate first-order PBE0 runs in our DFT code.", "CCSD(T)": "On restricted Hartree–Fock orbitals with a frozen core, in def2-TZVPP, plus MP2's change on going to def2-QZVPP. It isn't extrapolated to a complete basis. Transition metals' outer s and p shells, and the d shells of Ga to Br and In to I, are correlated in these valence bases with no counterpoise correction, which overbinds their saddles and complexes (by up to 26 kJ/mol, or 39%, in a few tests in MP2).", "thermal_terms": "Ideal gases at 1 bar, of rigid rotors with unscaled harmonic vibrations, each in one conformer. The entropy of modes under about 100 cm⁻¹ is damped by Grimme's formula. All the methods share these terms.", "rates": "Transition-state theory from the free reactants over each saddle, with Eckart's tunnelling. That is in series with their meeting, as hard spheres 5 Å across, and with the products' parting, by detailed balance with such a meeting (or for a single product, with its falling apart at kT/h). They're forward rates, in the limit of high pressure, with any complex in a steady state. An error of 10 kJ/mol changes one eightfold at 300 °C. The shared entropies' error can be tenfold too, and isn't in the spread."}, "known_errors": ["Against measurements on small molecules, ωB97M-V missed three of our five marks. Its reaction enthalpies are off by 7 kJ/mol on average (8%) in 27 cases with no transition metal, which passed, and by 20 (24%) in 14 with one, which missed. Its 16 rates of abstraction are off threefold on average, which passed. Its 12 other rates are off twentyfold, and their changes between like cases by 106%, which missed. The worst are its only two of transition metals: Ti(NMe2)4 with NH3 is ten million times too slow, for no known reason, and Fe(CO)4 with H2, which changes spin, 20,000 times too fast. Its 20 activation energies are off by 7 kJ/mol (42%), which missed. In that order CCSD(T), which lacks that Ti case, is off by 6%, 16%, elevenfold, eightfold and 21%. Four more cases have no calculated rate. Nearly all the rates are of silanes and germanes, and none is of Mo, W, Ru, Rh or Ir, nor of an exchange between centres, a silylation, an addition to an oxo or a transfer of O.", "In 47 random cases with a rate, most of them small, a separate search from other random starts gave one over ten times higher in 1 (2%), by 300,000 times, and over ten times lower in 2.", "DFT refines only the potential's lowest saddle for a stage, unless that fails. "], "molecules": {"InH2F": {"spin": "singlet", "reacting_bonds": ["In–F 1.96 Å, order 0.80"], "charges_e": ["In +0.63"], "dipole_D": 3.07, "symmetry_number": 2}, "SiH4": {"spin": "singlet", "reacting_bonds": ["Si–H 1.48 Å, order 0.96"], "charges_e": ["Si +0.29"], "dipole_D": 0.0, "symmetry_number": 12}, "InH3": {"spin": "singlet", "reacting_bonds": ["In–H 1.72 Å, order 0.96"], "charges_e": ["In +0.45"], "dipole_D": 0.0, "symmetry_number": 6}, "SiH3F": {"spin": "singlet", "reacting_bonds": ["Si–F 1.61 Å, order 1.06"], "charges_e": ["Si +0.43"], "dipole_D": 1.32, "symmetry_number": 3}}, "reaction_enthalpy_at_298_K_kJ_mol": {"ωB97M-V": -48.0, "PW6B95-D3(BJ)": -43.8, "PBE0-D3(BJ)": -43.5, "r²SCAN-D4": -41.2, "CCSD(T)": -47.4, "range": "6.8 kJ/mol, 15% of their mean size", "signs": "agree"}, "of_which_zero_point_kJ_mol": -1.4, "reaction_entropy_at_298_K_J_mol_K": -2.1, "ωB97M-V_reaction_free_energy_at_1_bar_kJ_mol": {"100 °C": -47.2, "200 °C": -47.0, "300 °C": -46.7, "400 °C": -46.4}, "paths": [{"whole_spin": "singlet", "tries": 192, "path": "The lowest found. A lower one may exist.", "stages": [{"saddle_between": "the reactants' complex and the products' complex, by descents in DFT", "imaginary_mode_cm-1": "287i", "enthalpy_over_the_free_reactants_at_298_K_kJ_mol": {"ωB97M-V": 2.0, "PW6B95-D3(BJ)": -0.9, "PBE0-D3(BJ)": -1.2, "r²SCAN-D4": -4.6, "CCSD(T)": 2.6, "range": "7.2 kJ/mol, of values near zero", "signs": "differ"}, "of_which_zero_point_kJ_mol": 7.7, "entropy_at_298_K_J_mol_K": -135.5, "parting": ["In–F 2.19 Å, order 0.29", "Si–H 1.70 Å, order 0.53"], "forming": ["In–H 1.87 Å, order 0.43", "Si–F 1.81 Å, order 0.62"], "other_bonds_between_the_two": ["In–Si 3.00 Å, order 0.18"], "charge_on_the_first_reactants_atoms_e": 0.07, "structure_Å": "In 0.00 0.00 0.00; F 1.55 0.19 -1.53; H 0.69 0.60 1.44; H -1.49 0.15 -0.80; Si 1.82 -1.58 -1.79; H 3.21 -1.22 -2.15; H 0.81 -1.64 -0.42; H 2.04 -3.00 -1.34; H 0.87 -1.70 -2.92"}]}], "rates": {"°C": [100, 200, 300, 400], "log10_rate_constant_cm3_per_molecule_and_s": {"ωB97M-V": [-13.8, -13.5, -13.3, -13.2], "PW6B95-D3(BJ)": [-13.4, -13.2, -13.1, -12.9], "PBE0-D3(BJ)": [-13.3, -13.2, -13.0, -12.9], "r²SCAN-D4": [-12.9, -12.8, -12.7, -12.6], "CCSD(T)": [-13.8, -13.6, -13.4, -13.2], "range": [0.9, 0.8, 0.7, 0.6]}, "ωB97M-V_log10_chance_per_collision": [-4.4, -4.2, -4.0, -3.9], "ωB97M-V_limited_at_300_°C_by": "a saddle", "ωB97M-V_tunnelling_factor_at_the_highest_saddle": [1.1, 1.0, 1.0, 1.0]}, "doubts": ["Some of these results are doubtful; see the notes after them."], "notes_on_the_results": {"doubts": ["Its highest saddle lies below the free reactants in electronic energy, where transition-state theory overstates the rate. No barrier was sought on the way into the complex before it."]}, "run_times": ["search over shapes, conformers and spins, with the learned potential OrbMol-v2, 4 runs (4 to 5 atoms): 10 to 13 s each on 4 vCPUs (AMD EPYC, Intel Xeon).", "ωB97X-D3(BJ) relaxations and vibrations, and single points in four functionals, in PySCF, 4 runs (4 to 5 atoms): 15 to 34 s each on 4 vCPUs (AMD EPYC).", "search for a reaction's path, with the learned potential OrbMol-v2, 2 runs (9 atoms): 101 to 193 s each on 16 vCPUs (Intel Xeon).", "ωB97X-D3(BJ) saddle search and vibrations, and single points in four functionals, in PySCF (9 atoms): 490 s on 4 vCPUs (AMD EPYC).", "CCSD(T) in a triple-zeta basis, and MP2 in that and a quadruple-zeta one, in PySCF (9 atoms): 242 s on 8 vCPUs (AMD EPYC).", "CCSD(T) in a triple-zeta basis, and MP2 in that and a quadruple-zeta one, in PySCF, 4 runs (4 to 5 atoms): 18 to 38 s each on 4 vCPUs (AMD EPYC)."]}